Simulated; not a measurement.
{"material": "P6₃/mmc VP(10-10) on P6₃/mmc MoTe₂(0001)", "family": "metals on semiconductors and insulators", "design": {"substrate": "MoTe2", "film": "VP", "fit": 1}, "method": "One abrupt interface between two stoichiometric slabs in vacuum, at 0 K, with the film strained to the substrate. Indices are on the axes of each space group's standard setting. Each crystal was relaxed beforehand in r²SCAN+rVV10 in VASP. The learned potential PET-MAD ranked its faces and endings, and with D3 chose the arrangement, and but for magnetic metals and some other magnets set the film's thinning and inner displacements and each slab's far face, which DFT holds as they are. r²SCAN+rVV10 in our DFT code (PAW, 480 eV, dipole correction) relaxed up to 6 Å on each side of the interface, and the same atoms of each slab alone, for up to three pairs of endings. The values are those of the pair with the highest work of separation less the cost of its two cuts, which is the potential's less what the bare slabs gain in DFT. Band edges are those of the unstrained bulk crystals in HSE06, plus any spin–orbit shift from r²SCAN in VASP, lined up by the atoms' potentials in each slab's middle, and followed to the interface along any field there.", "check_against_measurements": {"summary": "The barriers were compared with published measurements on 249 pairs, whatever face was measured and with a pair's two barriers related by its measured gap, and were 0.45 eV off for electrons and 0.53 for holes (root mean square), with the largest misses on wide gaps. Their differences between two substrates under one metal beat predicting none, though for electrons only narrowly without the gaps of over 5 eV, but those between two metals on one substrate didn't: they were 0.44 eV off against 0.38, though 70% of those measured at 0.2 eV or more had the right sign. The works were compared with those of 62 pairs, mostly from liquid drops on ceramics or glass and then raised by 28% (the median by which the solid metals' calculated surface energies exceed their liquids' measured surface tensions), and were 0.76 J/m² too high on average, most of all on nitrides, SiC and diamond, and their differences were worse than predicting none (1.04 against 0.54 J/m²). The dipole is unchecked. Where two metals' barriers were calculated to differ by 0.65 eV or more, the measured difference was typically a third of that, so a ranking of metals is the calculation's, and may not hold in real contacts. The 25 electron barriers that were calculated at 0.6 eV or less, with 1.5 eV or more for holes, were 0.5 eV too low on average. About a fifth of the library was added after this comparison: most of its magnets, ordered alloys and semimetals, every crystal of over 24 atoms, and those with Pr, Nd or a noble gas. Eleven electron barriers with those metals, seven of them Cr's, were then 0.77 eV off, or 0.43 without Cr on BN, which was 2.2 eV too low. Three more were stopped unfinished.", "properties": {"electron barrier": {"bar": "missed, with an error in a change of substrate of 0.63 eV, against a bar of 0.40 and 1.31 for predicting no change", "least_change_taken_as_resolved": "0.65 eV"}, "hole barrier": {"bar": "missed, with an error in a change of substrate of 0.80 eV, against a bar of 0.40 and 1.71 for predicting no change", "least_change_taken_as_resolved": "0.8 eV"}}, "failed": {"a barrier's change between two metals on one substrate": "an error of 0.44 eV, against a bar of 0.40 and 0.38 for predicting no change", "work of separation": "an error in a change of 1.04 J/m², against a bar of 0.45 and 0.54 for predicting no change"}}, "known_limit": "Against measurements of liquid metals on crystals with a gap, this method's works of separation did worse than predicting no change. They are those of ideal, clean faces, and can be many times the measured ones, above all on diamond, SiC and nitrides.", "warnings": ["Nothing tests how far the two crystals would react in time, or whether this interface could be grown. Other faces, endings or oxygen contents can give very different values."], "substrate": {"formula": "MoTe2", "space_group": "P6_3/mmc", "lattice_lengths_A": [3.546, 3.546, 14.239], "face": "(0001)", "cells_in_the_ending": 1, "outer_planes_before_relaxing": "Te, Mo at 1.8 Å", "on_the_relaxed_bare_face": "each element's outermost atom lies at a depth of 0.0 Å for Te and 1.8 Å for Mo", "hse06_gap_eV": 1.21, "r2scan_rvv10_gap_without_spin_orbit_coupling_eV": 0.9, "spin_orbit_coupling_included": true, "bare_ionisation_energy_eV": 5.14, "bare_electron_affinity_eV": 3.93}, "film": {"formula": "VP", "space_group": "P6_3/mmc", "lattice_lengths_A": [3.137, 3.137, 6.195], "face": "(10-10)", "cells_in_the_ending": 1, "outer_planes_before_relaxing": "P, V₂ at 0.9 Å, P at 1.8 Å, P at 2.7 Å", "on_the_relaxed_bare_face": "each element's outermost atom lies at a depth of 0.0 Å for P and 1.0 Å for V", "note": "The lattice lengths are the unstrained crystal's, and the bare levels the strained film's.", "bare_work_function_eV": 4.9}, "fit": "4 cells of VP(10-10) on 7 of MoTe₂(0001), with [1-210] along [1-100], in 76.2 Å² and 164 atoms; the film is strained by +0.2% and −2.1% in the plane and +0.8% along its normal", "values": {"electron_barrier_eV": 0.63, "hole_barrier_eV": 0.57, "work_of_separation_J_per_m2": 0.39, "shortest_distance_across_A": 3.2, "interface_dipole_eV": 0.34}, "standard_errors": {}, "definitions": {"electron_barrier_eV": "The substrate's conduction edge less the Fermi level.", "hole_barrier_eV": "The Fermi level less the substrate's valence edge.", "work_of_separation_J_per_m2": "The energy to part the interface into two relaxed slabs, with the film still strained.", "shortest_distance_across_A": "The shortest distance between an atom of the substrate and one of the film.", "interface_dipole_eV": "How far joining raises the film's levels against the substrate's, from where a common vacuum level puts them."}, "search": ["the learned potential PET-MAD, with D3's dispersion, relaxed 32 placings, and has a work of separation of 0.60 J/m² for this one", "MoTe₂ ends, before relaxing and in one cell of its face, in Te, Mo at 1.8 Å", "VP ends, before relaxing and in one cell of its face, in P, V₂ at 0.9 Å, P at 1.8 Å, P at 2.7 Å"], "other_endings": [], "bonding": "shortest distance across 3.20 Å (P–Te, the film's atom first); contacts within 1.17 times their covalent radii and 0.7 Å of both atoms' shortest: none", "structure": {"cell_A": [[0.0, 6.142, 0.0], [-12.41, -3.071, 0.0], [0.0, 0.0, 53.76]], "symbols": "Te Mo Te Te Mo Te Te Mo Te Te Mo Te Te Mo Te Te Mo Te Te Mo Te Te Mo Te Te Mo Te Te Mo Te Te Mo Te Te Mo Te Te Mo Te Te Mo Te Te Mo Te Te Mo Te Te Mo Te Te Mo Te Te Mo Te Te Mo Te Te Mo Te Te Mo Te Te Mo Te Te Mo Te Te Mo Te Te Mo Te Te Mo Te Te Mo Te P V V P P V V P P V V P P V V P P V V P P V V P P V V P P V V P P V V P P V V P P V V P P V V P P V V P P V V P P V V P P V V P P V V P P V V P P V V P P V V P", "substrate_atoms": 84, "positions_from_the_learned_potential_A": [[-8.87, 1.02, 6.73], [-10.64, 2.05, 8.52], [-8.87, 1.02, 10.32], [-10.64, 2.05, 13.79], [-8.86, 1.02, 15.59], [-10.64, 2.05, 17.39], [-8.86, 1.02, 20.91], [-10.64, 2.05, 22.71], [-8.86, 1.02, 24.5], [-10.65, 2.06, 27.99], [-8.87, 1.05, 29.79], [-10.66, 2.06, 31.56], [-5.32, 1.02, 6.73], [-7.1, 2.05, 8.52], [-5.32, 1.02, 10.32], [-7.09, 2.05, 13.79], [-5.32, 1.02, 15.59], [-7.09, 2.05, 17.39], [-5.32, 1.02, 20.91], [-7.09, 2.05, 22.71], [-5.32, 1.02, 24.5], [-7.09, 2.06, 28.0], [-5.35, 1.01, 29.8], [-7.1, 2.04, 31.61], [-7.1, 4.09, 6.73], [-8.87, -1.02, 8.52], [-7.1, 4.09, 10.32], [-8.86, -1.02, 13.79], [-7.09, 4.09, 15.59], [-8.86, -1.02, 17.39], [-7.09, 4.09, 20.91], [-8.86, -1.02, 22.71], [-7.09, 4.09, 24.5], [-8.86, -1.02, 28.01], [-7.08, 4.08, 29.8], [-8.88, -1.02, 31.54], [-1.78, 1.02, 6.73], [-3.55, 2.05, 8.52], [-1.78, 1.02, 10.32], [-3.55, 2.05, 13.79], [-1.77, 1.02, 15.59], [-3.55, 2.05, 17.39], [-1.77, 1.02, 20.91], [-3.55, 2.05, 22.71], [-1.77, 1.02, 24.5], [-3.56, 2.05, 28.01], [-1.75, 1.04, 29.78], [-3.55, 2.05, 31.54], [-3.55, 4.09, 6.73], [-5.33, -1.02, 8.52], [-3.55, 4.09, 10.32], [-5.32, -1.02, 13.79], [-3.55, 4.09, 15.59], [-5.32, -1.02, 17.39], [-3.55, 4.09, 20.91], [-5.32, -1.02, 22.71], [-3.55, 4.09, 24.5], [-5.33, -1.01, 28.0], [-3.56, 4.12, 29.79], [-5.32, -1.02, 31.61], [-10.64, -2.05, 6.73], [-0.01, 2.05, 8.52], [-10.64, -2.05, 10.32], [0.0, 2.05, 13.79], [-10.64, -2.05, 15.59], [0.0, 2.05, 17.39], [-10.64, -2.05, 20.91], [0.0, 2.05, 22.71], [-10.64, -2.05, 24.5], [-0.01, 2.05, 27.97], [-10.67, -2.03, 29.78], [-0.01, 2.06, 31.62], [-0.0, 4.09, 6.73], [-1.78, 5.12, 8.52], [-0.01, 4.09, 10.32], [-1.77, 5.12, 13.79], [0.0, 4.09, 15.59], [-1.77, 5.12, 17.39], [0.0, 4.09, 20.91], [-1.77, 5.12, 22.71], [0.0, 4.09, 24.5], [-1.78, 5.13, 27.99], [-0.01, 4.08, 29.78], [-1.76, 5.13, 31.56], [-0.02, 3.43, 47.03], [-1.47, 4.96, 45.93], [-10.99, 1.89, 45.93], [-9.33, 0.36, 45.23], [-0.02, 4.97, 44.17], [-1.6, 3.43, 43.32], [-10.86, 0.36, 43.32], [-9.33, -1.18, 42.4], [-0.02, 3.43, 41.53], [-1.57, 4.97, 40.6], [-10.88, 1.9, 40.6], [-9.33, 0.36, 39.67], [-0.02, 4.97, 38.81], [-1.55, 3.44, 37.88], [-10.9, 0.37, 37.88], [-9.34, -1.18, 37.05], [-0.02, 3.45, 35.97], [-1.67, 4.97, 35.24], [-10.78, 1.9, 35.24], [-9.33, 0.33, 34.26], [-6.23, 0.36, 47.03], [-7.67, 1.89, 45.93], [-4.78, 1.89, 45.93], [-3.12, 0.36, 45.23], [-6.23, 1.9, 44.17], [-7.8, 0.36, 43.32], [-4.65, 0.36, 43.32], [-3.13, 4.97, 42.4], [-6.23, 0.36, 41.53], [-7.78, 1.9, 40.6], [-4.68, 1.9, 40.6], [-3.13, 0.36, 39.67], [-6.23, 1.9, 38.8], [-7.76, 0.36, 37.88], [-4.7, 0.36, 37.88], [-3.13, 4.97, 37.0], [-6.23, 0.36, 35.97], [-7.88, 1.9, 35.21], [-4.58, 1.89, 35.33], [-3.13, 0.4, 34.23], [-0.02, 0.36, 47.03], [-1.47, 1.89, 45.93], [-10.99, -1.18, 45.93], [-9.33, 3.43, 45.23], [-0.02, 1.9, 44.17], [-1.6, 0.36, 43.32], [-10.86, 3.43, 43.32], [-9.33, 1.9, 42.4], [-0.02, 0.36, 41.53], [-1.57, 1.9, 40.6], [-10.88, -1.17, 40.6], [-9.33, 3.43, 39.67], [-0.02, 1.9, 38.8], [-1.55, 0.35, 37.88], [-10.9, 3.42, 37.88], [-9.32, 1.89, 37.0], [-0.02, 0.34, 35.98], [-1.67, 1.89, 35.3], [-10.79, -1.18, 35.3], [-9.32, 3.47, 34.23], [-6.23, 3.43, 47.03], [-7.67, -1.18, 45.93], [-4.78, -1.18, 45.93], [-3.12, 3.43, 45.23], [-6.23, -1.18, 44.17], [-7.8, 3.43, 43.32], [-4.65, 3.43, 43.32], [-3.13, 1.9, 42.4], [-6.23, 3.43, 41.53], [-7.78, -1.17, 40.6], [-4.68, 4.97, 40.6], [-3.13, 3.43, 39.67], [-6.23, -1.18, 38.8], [-7.76, 3.43, 37.88], [-4.7, 3.43, 37.88], [-3.11, 1.9, 37.06], [-6.23, 3.43, 35.97], [-7.87, -1.18, 35.33], [-4.58, 4.97, 35.21], [-3.12, 3.4, 34.26]], "relaxed_positions_A": [[-8.87, 1.02, 6.73], [-10.64, 2.05, 8.52], [-8.87, 1.02, 10.32], [-10.64, 2.05, 13.79], [-8.86, 1.02, 15.59], [-10.64, 2.05, 17.39], [-8.86, 1.02, 20.91], [-10.64, 2.05, 22.71], [-8.86, 1.02, 24.5], [-10.65, 2.0, 27.96], [-8.86, 1.0, 29.75], [-10.67, 1.99, 31.52], [-5.32, 1.02, 6.73], [-7.1, 2.05, 8.52], [-5.32, 1.02, 10.32], [-7.09, 2.05, 13.79], [-5.32, 1.02, 15.59], [-7.09, 2.05, 17.39], [-5.32, 1.02, 20.91], [-7.09, 2.05, 22.71], [-5.32, 1.02, 24.5], [-7.1, 1.99, 27.95], [-5.36, 0.95, 29.75], [-7.1, 1.99, 31.58], [-7.1, 4.09, 6.73], [-8.87, -1.02, 8.52], [-7.1, 4.09, 10.32], [-8.86, -1.02, 13.79], [-7.09, 4.09, 15.59], [-8.86, -1.02, 17.39], [-7.09, 4.09, 20.91], [-8.86, -1.02, 22.71], [-7.09, 4.09, 24.5], [-8.87, -1.07, 27.98], [-7.07, 4.02, 29.75], [-8.87, -1.08, 31.49], [-1.78, 1.02, 6.73], [-3.55, 2.05, 8.52], [-1.78, 1.02, 10.32], [-3.55, 2.05, 13.79], [-1.77, 1.02, 15.59], [-3.55, 2.05, 17.39], [-1.77, 1.02, 20.91], [-3.55, 2.05, 22.71], [-1.77, 1.02, 24.5], [-3.56, 2.0, 27.98], [-1.75, 0.97, 29.75], [-3.56, 1.99, 31.49], [-3.55, 4.09, 6.73], [-5.33, -1.02, 8.52], [-3.55, 4.09, 10.32], [-5.32, -1.02, 13.79], [-3.55, 4.09, 15.59], [-5.32, -1.02, 17.39], [-3.55, 4.09, 20.91], [-5.32, -1.02, 22.71], [-3.55, 4.09, 24.5], [-5.33, -1.08, 27.95], [-3.56, 4.07, 29.75], [-5.33, -1.08, 31.58], [-10.64, -2.05, 6.73], [-0.01, 2.05, 8.52], [-10.64, -2.05, 10.32], [0.0, 2.05, 13.79], [-10.64, -2.05, 15.59], [0.0, 2.05, 17.39], [-10.64, -2.05, 20.91], [0.0, 2.05, 22.71], [-10.64, -2.05, 24.5], [-0.01, 1.99, 27.93], [-10.68, -2.1, 29.75], [-0.01, 1.99, 31.59], [-0.0, 4.09, 6.73], [-1.78, 5.12, 8.52], [-0.01, 4.09, 10.32], [-1.77, 5.12, 13.79], [0.0, 4.09, 15.59], [-1.77, 5.12, 17.39], [0.0, 4.09, 20.91], [-1.77, 5.12, 22.71], [0.0, 4.09, 24.5], [-1.78, 5.07, 27.96], [-0.01, 4.01, 29.74], [-1.75, 5.06, 31.53], [-0.02, 3.47, 47.1], [-1.47, 5.0, 46.0], [-10.99, 1.93, 46.01], [-9.33, 0.4, 45.3], [-0.02, 5.01, 44.24], [-1.6, 3.47, 43.39], [-10.86, 0.4, 43.39], [-9.33, -1.13, 42.47], [-0.02, 3.47, 41.6], [-1.57, 5.01, 40.67], [-10.88, 1.94, 40.67], [-9.33, 0.4, 39.75], [-0.02, 5.01, 38.87], [-1.55, 3.48, 37.94], [-10.9, 0.41, 37.94], [-9.34, -1.13, 37.07], [-0.02, 3.49, 36.05], [-1.65, 5.02, 35.28], [-10.81, 1.95, 35.29], [-9.33, 0.38, 34.31], [-6.23, 0.4, 47.1], [-7.67, 1.93, 46.0], [-4.78, 1.93, 46.01], [-3.12, 0.4, 45.3], [-6.23, 1.94, 44.24], [-7.8, 0.4, 43.39], [-4.65, 0.4, 43.39], [-3.12, 5.01, 42.47], [-6.23, 0.4, 41.6], [-7.78, 1.94, 40.67], [-4.68, 1.94, 40.67], [-3.12, 0.4, 39.75], [-6.23, 1.94, 38.87], [-7.76, 0.4, 37.94], [-4.69, 0.4, 37.94], [-3.13, 5.01, 37.03], [-6.23, 0.41, 36.06], [-7.84, 1.94, 35.25], [-4.61, 1.95, 35.36], [-3.13, 0.45, 34.29], [-0.02, 0.4, 47.1], [-1.47, 1.93, 46.0], [-10.99, -1.14, 46.01], [-9.33, 3.47, 45.3], [-0.02, 1.94, 44.24], [-1.6, 0.4, 43.39], [-10.86, 3.47, 43.39], [-9.33, 1.94, 42.47], [-0.02, 0.4, 41.6], [-1.57, 1.94, 40.67], [-10.88, -1.13, 40.67], [-9.33, 3.47, 39.75], [-0.02, 1.94, 38.86], [-1.56, 0.4, 37.94], [-10.9, 3.47, 37.94], [-9.32, 1.94, 37.03], [-0.02, 0.39, 36.06], [-1.64, 1.94, 35.31], [-10.82, -1.13, 35.31], [-9.32, 3.52, 34.29], [-6.23, 3.47, 47.1], [-7.67, -1.14, 46.0], [-4.78, -1.14, 46.01], [-3.12, 3.47, 45.3], [-6.23, -1.13, 44.24], [-7.8, 3.47, 43.39], [-4.65, 3.47, 43.39], [-3.12, 1.94, 42.47], [-6.23, 3.47, 41.6], [-7.78, -1.13, 40.67], [-4.68, 5.01, 40.67], [-3.12, 3.47, 39.75], [-6.23, -1.13, 38.87], [-7.76, 3.48, 37.94], [-4.69, 3.47, 37.94], [-3.11, 1.94, 37.07], [-6.23, 3.48, 36.06], [-7.84, -1.13, 35.36], [-4.61, 5.02, 35.25], [-3.13, 3.45, 34.31]], "largest_force_eV_per_A": 0.021}, "run_times": ["structure search with the learned potential PET-MAD and D3 (164 atoms): 132 s on 16 vCPUs (Intel Xeon).", "r²SCAN+rVV10 potentials and edges of a bulk crystal in our DFT code (6 atoms): 4 s on 16 vCPUs (AMD EPYC).", "HSE06 band edges of a bulk crystal in our DFT code (6 atoms): 31 s on 16 vCPUs (Intel Xeon).", "r²SCAN+rVV10 relaxation of a slab in our DFT code, 3 runs (80 to 164 atoms): 64 to 502 s each on 16 vCPUs (AMD EPYC).", "r²SCAN+rVV10 single point of a slab in our DFT code (164 atoms): 520 s on 60 vCPUs (Intel Xeon).", "r²SCAN+rVV10 single point of a slab in our DFT code, 2 runs (80 to 84 atoms): 126 to 139 s each on 16 vCPUs (AMD EPYC, Intel Xeon)."]}